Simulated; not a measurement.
{"subject": "Diffusion of O as an interstitial along the coincidence interface of tetragonal WSi2(110) with N-terminated TiN(111)", "series": ["Interstitials diffusing along the coincidence interface of tetragonal WSi2(110) with N-terminated TiN(111), in which the moving element changes", "Diffusion of O as an interstitial along interfaces of WSi2 (C11b), in which the liner or cap changes"], "method": "Plane-wave PAW r²SCAN, at a cutoff of 540 eV, with no spin–orbit coupling, zero-point energy, tunnelling or entropy. The periodic cell has 141 sites and one defect, 9.0 Å from its images. Its size is fixed, as are the atoms at its second interface, 14.3 Å away through the WSi2 and 9.5 Å on the other side. The perfect crystal's cell has 81 sites, and meshes that are about as dense. The perfect crystal's lowest form was also relaxed in r²SCAN in a cell of 432 sites. That changes its lowest energy by -0.09 eV in r²SCAN, -0.08 eV in PBEsol and -0.08 eV in RPBE, and the segregation energies count from there. The perfect crystal's barriers are still the smaller cell's. A learned potential proposed the defect's forms and the hops between them, some of several atoms at once, from 4.5 Å into the WSi2, where heights are negative, to 1.0 Å beyond the interface. The guest wasn't tried on the sites of the TiN or inside that, where it may lie lower. An optimiser of ours then relaxed on r²SCAN's forces the forms that might be lowest, and the forms and saddles of the lowest routes, aiming at 0.03 eV/Å, on 6 k-points and with a Gaussian smearing of 0.25 eV. Those runs had no spin. For some lesser hop it found only a path that stays under the route's top, and no saddle. Hops in which atoms pass from site to site in a ring round the cell, or that take an antisite about half its width from the rest of the defect, were left out. Each relaxed hop was traced from end to end, in steps that move no atom by more than about 1 Å, so a short one may have no points but its ends and its top. No frequencies were calculated. Each energy is a single point on 35 k-points, with a search for lower electronic states, extrapolated from a smearing of 0.15 eV. There the program solves a few k-points and interpolates to the rest, and the search's trials take a coarser mesh. The other methods are such single points on r²SCAN's deciding structures, on 35 k-points, scaled to their own volume of WSi2: PBEsol (510 eV, lengths × 0.9988) and RPBE (510 eV, lengths × 1.011). Lengths, charges and moments are r²SCAN's. A route is a chain of hops that carries O on without end, at least partly along the named direction, and its migration barrier is its highest point over that defect's lowest form. Each migration barrier counts from the lowest state in its own cell, so where the interface binds the mover it can have a higher one than the crystal and still carry more.", "known_errors": "In random cases without a gap, a second search, twice as hard and on another potential, changed the easiest direction's value by 0.03 eV on average (2% of the mean value), and by over 0.1 eV in 4 of 32, and the other direction's by 0.02 eV on average (1% of the mean value), and by over 0.1 eV in 3 of 32. In tests, mostly of metals' grain boundaries, a new search in a cell of about twice the area changed the easiest direction's value by 0.15 eV on average (8% of the mean value), and by over 0.1 eV in 7 of 12, and the other direction's by 0.13 eV on average (6% of the mean value), and by over 0.1 eV in 3 of 11. One ordered boundary or interface at 0 K isn't a real one, which is more disordered and has many routes. In MoSi2 and WSi2 a defect's energy can converge slowly with the cell's size. So a weak binding's sign may differ at a lower coverage. ", "lab_check": "This sort missed its lab check, of activation energies along wires' interfaces. Differences between liners or caps were off by 0.39 eV, or 128% of their measured size. Real liners and caps are often amorphous, and ours are crystals.", "clean_interface": {"method": "r²SCAN", "surface_cells_of_wire_and_partner": [4, 9], "angle_between_their_shortest_lattice_vectors_deg": 0.2, "wire_strain_percent": 0, "partner_principal_strains_percent": [1.2, 0.4], "wire_thickness_A": 14.3, "partner_thickness_A": 9.5, "wire_atoms_in_a_full_layer": 12, "wire_atoms_added_at_the_interface": 6, "wires_outer_layers": [{"atoms": 6, "spacing_from_the_partners_first_layer_A": 1.13}, {"atoms": 12, "spacing_from_the_partners_first_layer_A": 3.4}], "pairs_across_the_interface": {"Si-N": {"shortest_A": 1.7, "within_2.18_A": {"pairs_per_nm2": 12.7, "mean_A": 1.81}}, "Si-Ti": {"shortest_A": 2.63, "within_3.25_A": {"pairs_per_nm2": 14.1, "mean_A": 2.88}}, "W-N": {"shortest_A": 2.03, "within_2.8_A": {"pairs_per_nm2": 8.5, "mean_A": 2.15}}, "W-Ti": {"shortest_A": 2.76, "within_3.86_A": {"pairs_per_nm2": 8.5, "mean_A": 2.94}}}, "work_of_parting_one_layer_within_the_wire_J_m2": 4.5, "found_by": "learned potentials' searches over translations and the number of the wire's formula units, with the lowest forms relaxed in r²SCAN. The orientation and termination were chosen, and the interface was kept sharp."}, "doubts": ["Some of these results are doubtful; see the notes after them."], "in_the_perfect_crystal": [{"defect": "O as an interstitial", "searched": {"PET-MAD": {"starts": 30, "forms": 4, "paths": 69}, "r²SCAN": {"forms": 2, "paths": 3}}, "forms": [{"form": "A", "O": {"neighbours_A": {"Si": [1.8, 1.8], "W": [2.04, 2.04]}, "next_atom_beyond_those_A": 2.54, "Voronoi_volume_A3": 8.8, "Bader_charge_e": -1.68}, "over_the_lowest_form_eV": {"r²SCAN": 0.0}}, {"form": "B", "O": {"neighbours_A": {"Si": [1.6, 1.73], "W": [1.98]}, "next_atom_beyond_those_A": 2.5, "Voronoi_volume_A3": 9.4, "Bader_charge_e": -1.73}, "over_the_lowest_form_eV": {"r²SCAN": 0.15}}], "main_hops": [{"hop": 1, "between_forms": ["B", "B"], "atoms_that_move_A": [["O", 0.94]], "O_at_the_top": {"neighbours_A": {"Si": [1.62, 1.93, 1.94], "W": [1.99]}, "next_atom_beyond_those_A": 2.79, "Voronoi_volume_A3": 9.1, "Bader_charge_e": -1.75}, "top_over_its_two_ends_eV": {"r²SCAN": [0.08, 0.08]}, "top_over_the_lowest_form_eV": {"r²SCAN": 0.23}}, {"hop": 2, "between_forms": ["B", "A"], "atoms_that_move_A": [["O", 1.44]], "O_at_the_top": {"neighbours_A": {"Si": [1.7, 1.85, 2.16], "W": [2.01]}, "next_atom_beyond_those_A": 2.52, "Voronoi_volume_A3": 9.2, "Bader_charge_e": -1.7}, "top_over_its_two_ends_eV": {"r²SCAN": [0.8, 0.95]}, "top_over_the_lowest_form_eV": {"r²SCAN": 0.95}}], "lowest_route_in_any_direction": {"hops_in_a_repeat": 3, "repeat_A": 3.21, "highest_hop": 2, "migration_barrier_eV": {"r²SCAN": 0.95, "PBEsol": 0.96, "RPBE": 0.88}}}], "at_the_interface": [{"defect": "O as an interstitial", "searched": {"PET-MAD": {"starts": 224, "forms": 100, "paths": 372}, "r²SCAN": {"forms": 14, "paths": 10, "further_tops_looked_at": 25}}, "forms": [{"form": "A", "O": {"height_A": -0.38, "neighbours_A": {"Si": [1.68, 1.77, 1.78]}, "next_atom_beyond_those_A": 2.42, "Voronoi_volume_A3": 10.2, "Bader_charge_e": -1.79}, "atoms_between_sites": ["O", "Si"], "host_atoms_well_off_their_sites": 1, "over_the_lowest_form_eV": {"r²SCAN": 0.0}}, {"form": "B", "O": {"height_A": -0.68, "neighbours_A": {"Si": [1.7, 1.72]}, "next_atom_beyond_those_A": 2.27, "Voronoi_volume_A3": 12.5, "Bader_charge_e": -1.61}, "over_the_lowest_form_eV": {"r²SCAN": 0.05}}, {"form": "C", "O": {"height_A": -0.34, "neighbours_A": {"Si": [1.66, 1.67]}, "next_atom_beyond_those_A": 2.43, "Voronoi_volume_A3": 11.8, "Bader_charge_e": -1.71}, "over_the_lowest_form_eV": {"r²SCAN": 0.25}}, {"form": "D", "O": {"height_A": -1.11, "neighbours_A": {"Si": [1.73, 1.79], "W": [2.12]}, "next_atom_beyond_those_A": 2.79, "Voronoi_volume_A3": 13.3, "Bader_charge_e": -1.61}, "over_the_lowest_form_eV": {"r²SCAN": 0.75}}, {"form": "E", "O": {"height_A": -0.8, "neighbours_A": {"Si": [1.71]}, "next_atom_beyond_those_A": 2.09, "Voronoi_volume_A3": 13.0, "Bader_charge_e": -1.47}, "over_the_lowest_form_eV": {"r²SCAN": 0.76}}, {"form": "F", "O": {"height_A": -0.82, "neighbours_A": {"Si": [1.61, 1.74]}, "next_atom_beyond_those_A": 2.12, "Voronoi_volume_A3": 11.6, "Bader_charge_e": -1.71}, "over_the_lowest_form_eV": {"r²SCAN": 0.85}}, {"form": "G", "O": {"height_A": -0.79, "neighbours_A": {"Si": [1.62, 1.74]}, "next_atom_beyond_those_A": 2.15, "Voronoi_volume_A3": 12.4, "Bader_charge_e": -1.7}, "over_the_lowest_form_eV": {"r²SCAN": 0.95}}, {"form": "H", "O": {"height_A": -0.65, "neighbours_A": {"Si": [1.64]}, "next_atom_beyond_those_A": 2.17, "Voronoi_volume_A3": 13.6, "Bader_charge_e": -1.45}, "over_the_lowest_form_eV": {"r²SCAN": 1.24}}], "main_hops": [{"hop": 1, "between_forms": ["F", "G"], "atoms_that_move_A": [["O", 1.39]], "O_at_the_top": {"height_A": -0.9, "neighbours_A": {"Si": [1.64, 1.95, 2.09], "W": [2.11]}, "next_atom_beyond_those_A": 2.59, "Voronoi_volume_A3": 11.5, "Bader_charge_e": -1.69}, "top_over_its_two_ends_eV": {"r²SCAN": [0.25, 0.15]}, "top_over_the_lowest_form_eV": {"r²SCAN": 1.1}}, {"hop": 2, "between_forms": ["D", "H"], "atoms_that_move_A": [["O", 1.04]], "O_at_the_top": {"height_A": -0.75, "neighbours_A": {"Si": [1.66]}, "next_atom_beyond_those_A": 2.16, "Voronoi_volume_A3": 13.6, "Bader_charge_e": -1.44}, "top_over_its_two_ends_eV": {"r²SCAN": [0.56, 0.07]}, "top_over_the_lowest_form_eV": {"r²SCAN": 1.31}}, {"hop": 3, "between_forms": ["H", "E"], "atoms_that_move_A": [["O", 1.76]], "O_at_the_top": {"height_A": -0.8, "neighbours_A": {"Si": [1.67]}, "next_atom_beyond_those_A": 2.14, "Voronoi_volume_A3": 13.3, "Bader_charge_e": -1.45}, "top_over_its_two_ends_eV": {"r²SCAN": [0.1, 0.58]}, "top_over_the_lowest_form_eV": {"r²SCAN": 1.34}}, {"hop": 4, "between_forms": ["F", "C"], "atoms_that_move_A": [["O", 2.48]], "O_at_the_top": {"height_A": -0.73, "neighbours_A": {"Si": [1.74, 1.87]}, "next_atom_beyond_those_A": 2.19, "Voronoi_volume_A3": 11.2, "Bader_charge_e": -1.56}, "top_over_its_two_ends_eV": {"r²SCAN": [0.61, 1.2]}, "top_over_the_lowest_form_eV": {"r²SCAN": 1.46}}], "lowest_route_along_[-111]": {"hops_in_a_repeat": 7, "repeat_A": {"[-111]": 4.46, "the normal to [-111]": 7.85}, "highest_hop": 4, "migration_barrier_eV": {"r²SCAN": 1.46, "PBEsol": 1.28, "RPBE": 1.33}}, "lowest_route_along_the_normal_to_[-111]": {"hops_in_a_repeat": 7, "repeat_A": {"[-111]": 4.46, "the normal to [-111]": 7.85}, "highest_hop": 4, "migration_barrier_eV": {"r²SCAN": 1.46, "PBEsol": 1.28, "RPBE": 1.33}}}], "result": {"in the perfect crystal": {"migration_barrier_eV": {"r²SCAN": 0.95, "PBEsol": 0.96, "RPBE": 0.88}}, "along [-111]": {"migration_barrier_eV": {"r²SCAN": 1.46, "PBEsol": 1.28, "RPBE": 1.33}}, "along the normal to [-111]": {"migration_barrier_eV": {"r²SCAN": 1.46, "PBEsol": 1.28, "RPBE": 1.33}}, "segregation_energy_eV_negative_if_bound": {"r²SCAN": -4.19, "PBEsol": -3.83, "RPBE": -3.79}, "easiest_top_over_the_lowest_state_in_the_perfect_crystal_eV": {"r²SCAN": -2.73, "PBEsol": -2.54, "RPBE": -2.46}, "easiest_direction_less_the_perfect_crystal_eV": {"r²SCAN": 0.51, "PBEsol": 0.32, "RPBE": 0.45}, "agreement": "The methods agree on the sign. In r²SCAN, PBEsol and RPBE the migration barrier is higher along the interface. They span 0.19 eV, or 37% of the largest.", "with_the_segregation_energy_counted": {"about": "That difference plus the segregation energy is the change in the activation energy of the flux that this defect carries, while it's dilute and in equilibrium with the perfect crystal. A strongly bound one soon fills its sites, and then gains less. Another defect may carry more.", "easiest_direction_less_the_perfect_crystal_eV": {"r²SCAN": -3.69, "PBEsol": -3.51, "RPBE": -3.34}, "agreement": "The methods agree on the sign. In r²SCAN, PBEsol and RPBE that flux has a lower activation energy along the interface. They span 0.35 eV, or 9% of the largest."}, "log10_rates": {"about": "The common logarithm of (kT/h) exp(−E/kT), per second, with that migration barrier as E. The prefactor is assumed, and entropies and correlation are left out, so it may be off by a few powers of ten. It's for a defect that is already there.", "at_100_C": {"easiest direction": {"r²SCAN": -6.8, "PBEsol": -4.4, "RPBE": -5.1, "spread": 2.4}, "perfect crystal": {"r²SCAN": 0.1, "PBEsol": -0.1, "RPBE": 1.0, "spread": 1.1}}, "at_400_C": {"easiest direction": {"r²SCAN": 2.2, "PBEsol": 3.6, "RPBE": 3.2, "spread": 1.4}, "perfect crystal": {"r²SCAN": 6.0, "PBEsol": 6.0, "RPBE": 6.6, "spread": 0.6}}}}, "structures": {"of": "O as an interstitial, at the interface, relaxed in r²SCAN", "cell_A": [[9.0291, 0.0, 0.0], [4.4596, 7.8509, 0.0], [0.211, 0.8546, 23.8092]], "interface_at_z_A": 11.9, "symbols": "W Si Si W Si Si W Si Si W Si Si Ti Ti Ti Ti Ti Ti Ti Ti Ti N N N N N N N N N W Si Si W Si Si W Si Si W Si Si W Si Si W Si Si W Si Si W Si Si W Si Si W Si Si W Si Si W Si Si W Si Si W Si Si W Si Si W Si Si W Si Si W Si Si W Si Si W Si Si N N N N N N N N N Ti Ti Ti Ti Ti Ti Ti Ti Ti N N N N N N N N N Ti Ti Ti Ti Ti Ti Ti Ti Ti N N N N N N N N N W Si Si W Si Si O", "lowest_form_A": [[5.16, 8.27, 22.36], [2.98, 1.75, 22.56], [9.95, 3.0, 22.07], [9.8, 8.27, 22.39], [7.52, 1.8, 22.16], [5.14, 3.01, 22.13], [2.99, 4.46, 22.41], [5.26, 5.67, 22.16], [12.0, 7.0, 22.52], [7.52, 4.4, 22.0], [9.71, 5.66, 22.11], [7.5, 7.18, 22.07], [7.49, 6.1, 19.29], [4.54, 0.87, 19.38], [6.02, 3.5, 19.3], [10.52, 6.14, 19.3], [7.53, 0.86, 19.29], [9.01, 3.5, 19.26], [4.46, 6.13, 19.27], [1.49, 0.87, 19.35], [3.0, 3.52, 19.43], [8.99, 5.24, 20.44], [10.48, 7.89, 20.37], [7.53, 2.65, 20.51], [3.0, 5.22, 20.35], [4.51, 7.88, 20.36], [1.38, 2.68, 20.33], [6.01, 5.26, 20.5], [7.47, 7.74, 20.33], [4.6, 2.68, 20.39], [6.16, 5.46, 0.72], [8.42, 6.75, 0.74], [1.67, 0.22, 0.81], [10.66, 5.46, 0.8], [3.91, 6.78, 0.79], [6.19, 0.25, 0.75], [3.94, 1.55, 0.8], [6.2, 2.86, 0.66], [3.92, 4.15, 0.75], [8.44, 1.55, 0.73], [10.68, 2.87, 0.74], [8.4, 4.14, 0.6], [7.31, 3.49, 3.0], [9.56, 4.8, 3.01], [7.29, 6.09, 2.99], [2.8, 3.48, 3.02], [5.07, 4.8, 2.98], [11.79, 6.09, 3.02], [9.54, 7.42, 3.02], [7.35, 0.88, 2.99], [5.07, 2.18, 3.02], [5.03, 7.41, 3.02], [2.84, 0.88, 3.02], [9.57, 2.18, 3.0], [8.47, 1.51, 5.27], [1.7, 2.82, 5.29], [8.45, 4.12, 5.27], [3.96, 1.52, 5.28], [6.21, 2.82, 5.26], [3.92, 4.12, 5.28], [10.7, 5.43, 5.27], [3.93, 6.74, 5.28], [6.22, 0.2, 5.27], [6.19, 5.43, 5.26], [8.45, 6.75, 5.26], [1.7, 0.2, 5.28], [5.05, 7.4, 7.52], [2.85, 0.85, 7.58], [9.61, 2.15, 7.56], [9.58, 7.38, 7.53], [7.37, 0.84, 7.55], [5.09, 2.14, 7.57], [2.82, 3.45, 7.57], [5.07, 4.75, 7.5], [11.81, 6.05, 7.54], [7.36, 3.44, 7.51], [9.59, 4.76, 7.59], [7.34, 6.1, 7.48], [6.22, 5.39, 9.58], [8.43, 6.72, 9.8], [6.22, 7.95, 9.84], [10.64, 5.41, 9.86], [3.92, 6.66, 9.75], [10.71, 8.02, 9.8], [4.0, 1.46, 9.83], [6.26, 2.79, 9.82], [4.01, 4.08, 9.85], [8.51, 1.5, 9.78], [1.75, 2.74, 9.95], [8.37, 4.16, 9.8], [4.47, 2.46, 13.21], [5.92, 5.33, 13.31], [7.56, 7.95, 13.31], [7.61, 2.7, 13.25], [9.08, 5.24, 13.17], [10.25, 7.76, 12.99], [1.5, 2.6, 13.27], [11.78, 5.36, 13.26], [4.46, 7.99, 13.47], [2.93, 1.81, 14.46], [4.42, 4.35, 14.32], [6.06, 7.08, 14.36], [6.14, 1.92, 14.31], [7.47, 4.45, 14.27], [8.93, 6.99, 14.5], [9.07, 1.83, 14.5], [10.51, 4.36, 14.53], [12.02, 6.98, 14.48], [4.52, 0.89, 15.65], [5.99, 3.53, 15.57], [7.46, 6.14, 15.61], [7.49, 0.92, 15.61], [8.98, 3.56, 15.68], [10.49, 6.15, 15.67], [1.51, 0.89, 15.68], [3.02, 3.53, 15.67], [4.45, 6.14, 15.61], [7.46, 7.87, 16.88], [4.48, 2.63, 16.86], [5.99, 5.26, 16.78], [10.49, 7.89, 16.87], [7.5, 2.64, 16.84], [8.96, 5.29, 16.83], [4.44, 7.91, 16.86], [1.53, 2.63, 16.9], [2.95, 5.24, 16.87], [8.98, 7.0, 18.07], [6.02, 1.78, 18.07], [7.47, 4.39, 18.06], [12.0, 7.0, 18.09], [9.02, 1.77, 18.07], [10.51, 4.38, 18.08], [5.97, 6.98, 18.05], [3.02, 1.77, 18.11], [4.5, 4.38, 18.06], [2.98, 3.6, 12.1], [4.35, 0.87, 12.28], [5.19, 5.22, 11.76], [9.15, 3.43, 12.1], [10.42, 6.09, 12.26], [8.8, 0.39, 11.84], [4.09, 6.6, 11.52]], "top_of_the_easiest_route_A": [[5.16, 8.27, 22.36], [2.98, 1.75, 22.56], [9.95, 3.0, 22.07], [9.8, 8.27, 22.39], [7.52, 1.8, 22.16], [5.14, 3.01, 22.13], [2.99, 4.46, 22.41], [5.26, 5.67, 22.16], [12.0, 7.0, 22.52], [7.52, 4.4, 22.0], [9.71, 5.66, 22.11], [7.5, 7.18, 22.07], [7.49, 6.1, 19.29], [4.54, 0.87, 19.38], [6.02, 3.5, 19.3], [10.52, 6.14, 19.3], [7.53, 0.86, 19.29], [9.01, 3.5, 19.26], [4.46, 6.13, 19.27], [1.49, 0.87, 19.35], [3.0, 3.52, 19.43], [8.99, 5.24, 20.44], [10.48, 7.89, 20.37], [7.53, 2.65, 20.51], [3.0, 5.22, 20.35], [4.51, 7.88, 20.36], [1.38, 2.68, 20.33], [6.01, 5.26, 20.5], [7.47, 7.74, 20.33], [4.6, 2.68, 20.39], [6.15, 5.47, 0.73], [8.41, 6.77, 0.74], [1.66, 0.24, 0.81], [10.65, 5.48, 0.81], [3.9, 6.8, 0.79], [6.18, 0.26, 0.74], [3.94, 1.57, 0.8], [6.19, 2.88, 0.66], [3.91, 4.16, 0.75], [8.43, 1.56, 0.73], [10.67, 2.89, 0.74], [8.39, 4.16, 0.6], [7.3, 3.52, 3.0], [9.54, 4.82, 3.01], [7.27, 6.12, 2.99], [2.79, 3.51, 3.02], [5.05, 4.83, 2.99], [11.78, 6.12, 3.01], [9.53, 7.45, 3.02], [7.33, 0.91, 2.99], [5.06, 2.21, 3.02], [5.01, 7.44, 3.02], [2.82, 0.91, 3.02], [9.55, 2.21, 2.99], [8.45, 1.55, 5.26], [1.67, 2.86, 5.28], [8.42, 4.16, 5.28], [3.94, 1.56, 5.29], [6.19, 2.87, 5.27], [3.9, 4.16, 5.28], [10.68, 5.47, 5.28], [3.9, 6.78, 5.27], [6.19, 0.24, 5.26], [6.16, 5.47, 5.26], [8.43, 6.79, 5.26], [1.68, 0.24, 5.28], [5.02, 7.44, 7.51], [2.82, 0.89, 7.56], [9.58, 2.2, 7.55], [9.54, 7.43, 7.53], [7.34, 0.91, 7.5], [5.07, 2.2, 7.6], [2.78, 3.5, 7.57], [5.05, 4.81, 7.52], [11.8, 6.11, 7.56], [7.33, 3.51, 7.53], [9.57, 4.82, 7.59], [7.31, 6.14, 7.5], [6.14, 5.48, 9.63], [8.41, 6.82, 9.87], [6.13, 8.05, 9.79], [10.66, 5.49, 9.88], [3.95, 6.78, 9.8], [10.77, 7.99, 9.68], [3.91, 1.55, 9.82], [6.24, 2.85, 9.92], [3.92, 4.16, 9.81], [8.47, 1.49, 9.74], [1.71, 2.76, 9.93], [8.34, 4.26, 9.82], [4.43, 2.48, 13.3], [5.98, 5.24, 13.32], [7.58, 7.96, 13.31], [7.65, 2.53, 13.19], [9.11, 5.25, 13.17], [10.23, 7.78, 13.01], [1.54, 2.6, 13.32], [11.85, 5.42, 13.23], [4.39, 7.96, 13.3], [2.92, 1.79, 14.48], [4.43, 4.34, 14.39], [6.03, 7.08, 14.24], [6.03, 1.81, 14.46], [7.54, 4.32, 14.23], [8.93, 6.97, 14.5], [9.12, 1.8, 14.55], [10.54, 4.35, 14.51], [12.05, 6.97, 14.45], [4.53, 0.88, 15.66], [6.01, 3.5, 15.58], [7.46, 6.11, 15.58], [7.51, 0.89, 15.62], [8.98, 3.54, 15.65], [10.5, 6.14, 15.67], [1.53, 0.84, 15.67], [3.02, 3.52, 15.69], [4.47, 6.14, 15.59], [7.47, 7.87, 16.86], [4.5, 2.62, 16.88], [6.01, 5.25, 16.76], [10.51, 7.87, 16.89], [7.51, 2.63, 16.84], [8.97, 5.25, 16.82], [4.45, 7.88, 16.86], [1.53, 2.63, 16.89], [2.96, 5.26, 16.88], [8.98, 6.98, 18.06], [6.02, 1.77, 18.07], [7.48, 4.38, 18.05], [12.0, 6.99, 18.1], [9.02, 1.76, 18.07], [10.51, 4.38, 18.07], [5.98, 6.97, 18.04], [3.02, 1.76, 18.11], [4.5, 4.37, 18.06], [3.0, 3.64, 12.12], [4.39, 0.96, 12.29], [5.32, 4.96, 11.79], [9.34, 3.52, 11.98], [10.43, 6.13, 12.26], [8.26, 1.18, 12.14], [10.07, 9.67, 11.17]]}, "notes_on_the_results": {"doubts": ["For O as an interstitial, at the interface: its lowest form also has Si of the clean cell over 0.7 Å from any site, as when the guest pushes an atom aside or takes its place, or the other material flexes. The relaxed hops of its routes don't pass that form, so its barriers assume equilibrium between the forms, and leaving it may take more."]}, "run_times": ["search for forms and paths on the learned potential PET-MAD (142 atoms): 4,127 s on 16 vCPUs (AMD EPYC).", "r²SCAN relaxations of forms, paths and saddles in the DFT code, 51 runs (82 to 142 atoms): 126 to 5,542 s each on 8 vCPUs (AMD EPYC, Intel Xeon).", "search for forms and paths on the learned potential PET-MAD, 14 runs (82 to 142 atoms): 3 to 1,782 s each on 8 vCPUs (AMD EPYC, Intel Xeon).", "r²SCAN single point, with a search for lower electronic states, in the DFT code, 13 runs (141 to 142 atoms): 421 to 1,045 s each on 16 vCPUs (AMD EPYC, AMD EPYC 9755, Intel Xeon, Intel Xeon 6975P-C).", "PBEsol stresses of the perfect crystal, for its lattice, in the DFT code (3 atoms): 22 s on 16 vCPUs (AMD EPYC).", "PBEsol single point, with a search for lower electronic states, in the DFT code, 5 runs (142 to 433 atoms): 24 to 41 s each on one H100.", "RPBE stresses of the perfect crystal, for its lattice, in the DFT code (3 atoms): 25 s on 16 vCPUs (AMD EPYC).", "RPBE single point, with a search for lower electronic states, in the DFT code, 5 runs (142 to 433 atoms): 26 to 44 s each on one H100.", "PBEsol single point, with a search for lower electronic states, in the DFT code (141 atoms): 499 s on 16 vCPUs (Intel Xeon).", "RPBE single point, with a search for lower electronic states, in the DFT code (141 atoms): 343 s on 16 vCPUs (AMD EPYC).", "r²SCAN single point, with a search for lower electronic states, in the DFT code, 6 runs (81 to 82 atoms): 323 to 1,905 s each on 8 vCPUs (AMD EPYC, Intel Xeon).", "PBEsol single point, with a search for lower electronic states, in the DFT code, 4 runs (81 to 82 atoms): 160 to 229 s each on 8 vCPUs (AMD EPYC, Intel Xeon).", "RPBE single point, with a search for lower electronic states, in the DFT code, 4 runs (81 to 82 atoms): 122 to 533 s each on 8 vCPUs (AMD EPYC, Intel Xeon).", "r²SCAN relaxation (82 atoms): 77 s on 8 vCPUs (AMD EPYC).", "r²SCAN relaxation (433 atoms): 20 s on one H100.", "r²SCAN single point, with a search for lower electronic states, in the DFT code, 2 runs (432 to 433 atoms): 66 to 78 s each on one H100."]}